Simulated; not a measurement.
{"formula": "Bi14O20(SeO4)", "space_group": "P1", "property": "band gap", "method": {"name": "HSE06, without phonons or spin–orbit coupling, but for the values that name the coupling", "program": "dft", "known_error": "In our tests on 56 compounds of Tl, Pb or Bi, HSE06 without spin–orbit coupling missed the measured gap by 0.5 eV on average, and was usually too wide."}, "notes": ["HSE06's band edges were sought on its k-mesh, at points where the ground state's bands lie at or near their edges, and where its own levels pointed to a narrower gap. So a place that symmetry doesn't fix is usually taken from those bands, and is only rough.", "The change that spin–orbit coupling makes to the gap is from HSE06 made self-consistent with it.", "HSE06's band edges weren't searched for again with the coupling, so its gap with that may really be narrower.", "In our tests on 16 gaps under 4 eV, HSE06 with the coupling was 0.2 eV narrower than measured on average, and it can be 1 eV narrower in an ionic crystal.", "Coordinates of k are in the reciprocal axes of the conventional cell."], "caution": "The crystal's structure or ground state is in some doubt; see the notes after the results.", "structure": {"cell": {"a": 8.755, "b": 8.754, "c": 10.58, "alpha": 65.84, "beta": 65.64, "gamma": 89.68}, "sites": [["Bi", "1a", 0, 0, 0], ["Bi", "1a", 0.0261, 0.4923, 0.6618], ["Bi", "1a", 0.1148, 0.9327, 0.3511], ["Bi", "1a", 0.195, 0.4067, 0.9978], ["Bi", "1a", 0.2485, 0.8349, 0.6611], ["Bi", "1a", 0.3363, 0.3382, 0.3228], ["Bi", "1a", 0.4034, 0.8052, 0.0038], ["Bi", "1a", 0.5328, 0.7496, 0.3191], ["Bi", "1a", 0.5975, 0.2137, 0.9991], ["Bi", "1a", 0.6787, 0.7162, 0.6656], ["Bi", "1a", 0.7429, 0.1468, 0.3222], ["Bi", "1a", 0.8096, 0.6212, 0.9772], ["Bi", "1a", 0.9036, 0.0599, 0.6654], ["Bi", "1a", 0.9375, 0.5533, 0.3202], ["Se", "1a", 0.4727, 0.3047, 0.6339], ["O", "1a", 0.0068, 0.8783, 0.8196], ["O", "1a", 0.0722, 0.5804, 0.816], ["O", "1a", 0.0883, 0.3988, 0.4189], ["O", "1a", 0.1357, 0.7681, 0.1738], ["O", "1a", 0.1605, 0.0331, 0.5096], ["O", "1a", 0.2257, 0.7324, 0.5079], ["O", "1a", 0.2671, 0.2491, 0.6884], ["O", "1a", 0.2891, 0.2733, 0.1692], ["O", "1a", 0.349, 0.6495, 0.9065], ["O", "1a", 0.4697, 0.6052, 0.154], ["O", "1a", 0.4694, 0.9471, 0.1637], ["O", "1a", 0.4985, 0.4522, 0.6872], ["O", "1a", 0.5518, 0.1386, 0.7086], ["O", "1a", 0.5748, 0.387, 0.4425], ["O", "1a", 0.5854, 0.9028, 0.4181], ["O", "1a", 0.6457, 0.2768, 0.1508], ["O", "1a", 0.7072, 0.8192, 0.8223], ["O", "1a", 0.7678, 0.518, 0.8181], ["O", "1a", 0.7994, 0.7849, 0.1483], ["O", "1a", 0.8477, 0.1564, 0.9055], ["O", "1a", 0.8627, 0.9763, 0.5076], ["O", "1a", 0.9225, 0.6751, 0.5075], ["O", "1a", 0.9592, 0.0896, 0.1767], ["O", "1a", 0.9791, 0.4582, 0.1481]], "relaxed_in": "r²SCAN", "starting_structure": "a guess, made by putting other elements into another crystal's structure, and relaxing or resizing it with learned potentials"}, "values": {"band_gap_eV": 3.84, "gap_type": "direct", "valence_top_at": "near k = (0.01, −0.01, 0.18)", "conduction_bottom_at": "near k = (0.01, −0.01, 0.18)", "least_direct_gap_eV": 3.84, "band_gap_with_spin_orbit_eV": 3.46, "gap_type_with_spin_orbit": "indirect, but nearly direct", "least_direct_gap_with_spin_orbit_eV": 3.49}, "ground_state": {"method": "r²SCAN", "program": "dft", "energy_above_hull_meV_per_atom": 0, "band_gap_eV": 3.17, "band_gap_with_spin_orbit_eV": 2.83, "magnetic_order": "none"}, "notes_on_the_results": {"notes": ["The conduction bands are as low at the zone-boundary point k = (0.5, 0.5, 0.5), to within 0.01 eV.", "The remaining notes are on the crystal's structure and ground state.", "The ground state's band edges weren't searched for again with spin–orbit coupling, so its gap with that may be too wide."]}, "run_times": {"this_property": ["HSE06 single point with band energies, 2 runs (39 atoms): 63 s (8 k-points, bands at 2 k-points) and 2.4 min (12 k-points, bands at 10 k-points) on 32 vCPUs (AMD EPYC).", "HSE06+SOC single point with band energies (39 atoms, 8 k-points, bands at 2 k-points): 35 min on 8 vCPUs (AMD EPYC).", "Together these used 6.6 vCPU-hours."]}}